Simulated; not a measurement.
{"material": "Pbcn MgTe₂O₅(001) on C2/c SrSiO₃(11-1)", "family": "junctions of semiconductors and insulators", "design": {"substrate": "SrSiO3", "film": "MgTe2O5", "fit": 1}, "method": "One abrupt interface between two stoichiometric slabs in vacuum, at 0 K, with the film strained to the substrate. Indices are on the axes of each space group's standard setting. Each crystal was relaxed beforehand in r²SCAN+rVV10 in VASP. The learned potential PET-MAD ranked its faces and endings, and with D3 chose the arrangement, and but for magnetic metals and some other magnets set the film's thinning and inner displacements and each slab's far face, which DFT holds as they are. r²SCAN+rVV10 in our DFT code (PAW, 480 eV, dipole correction) relaxed up to 6 Å on each side of the interface, and the same atoms of each slab alone, for up to three pairs of endings. The values are those of the pair with the highest work of separation less the cost of its two cuts, which is the potential's less what the bare slabs gain in DFT. Band edges are those of the unstrained bulk crystals in HSE06, plus any spin–orbit shift from r²SCAN in VASP, lined up by the atoms' potentials in each slab's middle, and followed to the interface along any field there.", "check_against_measurements": {"summary": "The valence offsets were compared with published measurements on 103 pairs, whatever face was measured, and the conduction offsets on 40, many of them derived from measured gaps. They were 0.91 and 0.93 eV off (root mean square). Half of the valence offsets were within 0.38 eV, but 19 missed by over 1 eV, and the worst by 3.9 eV. Sorted afterwards, those with a face that is said to be made neutral by a partly filled plane, or with a warning of a field, did no better than predicting no change, and those with a gap of over 6 eV were about 1.2 eV off. The work and the dipole are unchecked. About a fifth of the library was added after this comparison: most of its magnets, ordered alloys and semimetals, every crystal of over 24 atoms, and those with Pr, Nd or a noble gas.", "properties": {"valence offset": {"bar": "missed, with a mean error in a change of 0.92 eV, against a bar of 0.35 and 1.76 for predicting no change", "least_change_taken_as_resolved": "0.95 eV"}, "conduction offset": {"bar": "missed, with a mean error in a change of 0.70 eV, against a bar of 0.35 and 1.42 for predicting no change", "least_change_taken_as_resolved": "0.95 eV"}}}, "warnings": ["Only those faces of SrSiO₃ that have small cells were tried, so it may have one of lower energy.", "Only those faces of MgTe₂O₅ that have small cells were tried, so it may have one of lower energy.", "Nothing tests how far the two crystals would react in time, or whether this interface could be grown. Other faces, endings or oxygen contents can give very different values."], "caution": "Some of these results are doubtful; see the notes after them.", "substrate": {"formula": "SrSiO3", "space_group": "C2/c", "lattice_lengths_A": [12.29, 7.119, 10.878], "face": "(11-1)", "cells_in_the_ending": 1, "outer_planes_before_relaxing": "O, SiO₂ at 1.2 Å, Sr₂ at 1.6 Å, O₂ at 2.0 Å (the cut goes through a plane of SrSiO₃, and leaves it partly filled, with SrSiO₂)", "on_the_relaxed_bare_face": "each element's outermost atom lies at a depth of 0.0 Å for O, 0.9 Å for Si and 1.5 Å for Sr", "hse06_gap_eV": 6.46, "r2scan_rvv10_gap_without_spin_orbit_coupling_eV": 5.24, "spin_orbit_coupling_included": true, "bare_ionisation_energy_eV": 8.0, "bare_electron_affinity_eV": 1.54}, "film": {"formula": "MgTe2O5", "space_group": "Pbcn", "lattice_lengths_A": [7.217, 10.587, 5.939], "face": "(001)", "cells_in_the_ending": 1, "outer_planes_before_relaxing": "Te₂O₂, O₂ at 1.1 Å, Mg₂O₂ at 1.5 Å, O₂ at 1.8 Å (the cut goes through a plane of Te₄O₂, and leaves it partly filled, with Te₂O₂)", "on_the_relaxed_bare_face": "each element's outermost atom lies at a depth of 0.0 Å for Te, 0.4 Å for O and 1.6 Å for Mg", "note": "The lattice lengths are the unstrained crystal's, and the bare levels the strained film's.", "hse06_gap_eV": 3.27, "r2scan_rvv10_gap_without_spin_orbit_coupling_eV": 2.68, "spin_orbit_coupling_included": true, "bare_ionisation_energy_eV": 5.07, "bare_electron_affinity_eV": 1.79}, "fit": "1 cell of MgTe₂O₅(001) on 1 of SrSiO₃(11-1), with [100] along [1-10], in 77.7 Å² and 232 atoms; the film is strained by +3.4% and −1.6% in the plane and −0.4% along its normal", "values": {"valence_offset_eV": 2.49, "conduction_offset_eV": -0.7, "work_of_separation_J_per_m2": 0.61, "shortest_distance_across_A": 2.02, "interface_dipole_eV": -0.45, "alignment": "straddling (type I), with the lower conduction edge in MgTe₂O₅ and the higher valence edge in MgTe₂O₅"}, "standard_errors": {}, "definitions": {"valence_offset_eV": "The film's valence edge less the substrate's.", "conduction_offset_eV": "The film's conduction edge less the substrate's.", "work_of_separation_J_per_m2": "The energy to part the interface into two relaxed slabs, with the film still strained.", "shortest_distance_across_A": "The shortest distance between an atom of the substrate and one of the film.", "interface_dipole_eV": "How far joining raises the film's levels against the substrate's, from where a common vacuum level puts them."}, "search": ["the learned potential PET-MAD, with D3's dispersion, relaxed 32 placings, and has a work of separation of 0.68 J/m² for this one", "SrSiO₃ ends, before relaxing and in one cell of its face, in O, SiO₂ at 1.2 Å, Sr₂ at 1.6 Å, O₂ at 2.0 Å (the cut goes through a plane of SrSiO₃, and leaves it partly filled, with SrSiO₂)", "MgTe₂O₅ ends, before relaxing and in one cell of its face, in Te₂O₂, O₂ at 1.1 Å, Mg₂O₂ at 1.5 Å, O₂ at 1.8 Å (the cut goes through a plane of Te₄O₂, and leaves it partly filled, with Te₂O₂)"], "other_endings": [], "bonding": "shortest distance across 2.02 Å (Mg–O, the film's atom first); contacts within 1.17 times their covalent radii and 0.7 Å of both atoms' shortest: Mg–O 1.3 per nm² at 2.02 Å, O–Sr 2.6 per nm² at 2.46–2.51 Å", "structure": {"cell_A": [[7.102, 0.0, 0.0], [-0.082, 10.942, 0.0], [0.0, 0.0, 60.48]], "symbols": "O O Si O Sr Sr O O O Si O Si O O Sr Sr O O Si O Si O O O Sr Sr O O Si O O Si O O Sr Sr O O O Si O Si O O Sr Sr O O Si O Si O O O Sr Sr O O Si O O Si O O Sr Sr O O O Si O Si O O Sr Sr O O Si O Si O O O Sr Sr O O Si O O Si O O Sr Sr O O O Si O Si O O Sr Sr O O Si O Si O O O Sr Sr O Si O O Te Te O O O O Mg Mg O O O O O O Te Te Te Te O O O O Mg Mg O O O O O O Te Te Te Te O O O O Mg Mg O O O O O O Te Te Te Te O O O O Mg Mg O O O O O O Te Te Te Te O O O O Mg Mg O O O O O O Te Te Te Te O O O O Mg Mg O O O O O O Te Te Te Te O O O O Mg Mg O O O O O O Te Te", "substrate_atoms": 120, "positions_from_the_learned_potential_A": [[2.87, 5.19, 7.84], [3.14, 7.92, 8.74], [3.39, 6.34, 8.77], [5.06, 6.26, 9.01], [5.39, 8.81, 9.37], [1.75, 3.68, 9.32], [0.52, 9.97, 9.61], [6.81, 4.49, 9.98], [2.73, 5.9, 10.29], [6.01, 5.82, 10.27], [0.78, 1.71, 10.5], [0.36, 0.18, 10.66], [6.7, 7.19, 10.77], [5.79, 0.22, 10.89], [1.84, 8.24, 10.96], [5.51, 2.8, 11.29], [5.0, 5.37, 11.53], [4.09, 9.21, 11.55], [3.35, 5.26, 11.68], [3.05, 3.68, 11.61], [4.75, 10.55, 12.13], [0.93, 10.63, 12.12], [4.06, 0.87, 12.69], [2.96, 6.24, 12.86], [1.94, 1.97, 13.04], [5.39, 7.4, 13.17], [5.78, 10.07, 13.35], [6.55, 2.96, 13.39], [0.34, 10.01, 13.56], [0.72, 8.47, 13.63], [6.49, 5.61, 14.42], [6.87, 4.06, 14.49], [0.76, 0.15, 14.69], [1.43, 4.02, 14.71], [1.82, 6.66, 14.92], [5.35, 1.15, 15.01], [4.26, 7.72, 15.3], [3.2, 2.25, 15.43], [6.24, 3.5, 15.93], [2.45, 3.55, 15.95], [4.22, 10.34, 16.36], [3.87, 8.79, 16.42], [3.14, 4.88, 16.49], [2.21, 8.69, 16.61], [5.37, 5.86, 16.89], [1.86, 0.39, 16.89], [1.43, 3.02, 17.17], [0.5, 6.83, 17.28], [6.87, 2.93, 17.36], [6.52, 1.38, 17.42], [1.19, 8.16, 17.82], [4.51, 8.21, 17.85], [0.44, 9.46, 18.35], [6.48, 4.0, 18.47], [5.39, 10.57, 18.76], [1.82, 5.06, 18.86], [2.21, 7.7, 19.07], [2.97, 0.62, 19.08], [3.87, 7.65, 19.29], [4.25, 6.1, 19.36], [2.92, 3.27, 20.12], [3.31, 1.72, 20.19], [4.21, 8.75, 20.39], [4.96, 1.67, 20.41], [5.35, 4.31, 20.61], [1.7, 9.75, 20.71], [0.69, 5.37, 21.0], [6.65, 10.85, 21.12], [2.67, 1.16, 21.62], [5.98, 1.21, 21.65], [0.65, 8.0, 22.06], [0.3, 6.44, 22.11], [6.67, 2.54, 22.19], [5.75, 6.35, 22.31], [1.8, 3.51, 22.59], [5.31, 8.99, 22.59], [4.96, 0.68, 22.86], [4.03, 4.49, 22.98], [3.3, 0.58, 23.06], [2.87, 9.97, 23.12], [4.73, 5.82, 23.52], [0.94, 5.87, 23.55], [3.97, 7.12, 24.05], [2.92, 1.66, 24.17], [1.82, 8.22, 24.46], [5.35, 2.71, 24.56], [5.74, 5.35, 24.76], [6.42, 9.22, 24.78], [0.3, 5.31, 24.98], [0.68, 3.76, 25.05], [6.46, 0.9, 25.87], [6.76, 10.3, 25.91], [0.62, 6.42, 26.08], [1.32, 10.25, 26.13], [1.79, 1.97, 26.31], [5.21, 7.4, 26.42], [4.25, 3.1, 26.68], [3.08, 8.47, 26.8], [6.15, 9.68, 27.34], [2.35, 9.77, 27.35], [4.1, 5.69, 27.85], [3.82, 4.11, 27.82], [3.14, 0.14, 27.89], [2.18, 3.98, 27.97], [5.37, 1.16, 28.4], [1.63, 6.58, 28.18], [1.38, 9.2, 28.6], [0.52, 2.14, 28.76], [6.8, 9.2, 28.81], [6.42, 7.66, 28.96], [1.17, 3.52, 29.24], [4.45, 3.52, 29.24], [0.34, 4.84, 29.51], [6.51, 10.35, 29.85], [5.4, 5.76, 30.17], [1.9, 0.45, 30.16], [2.16, 3.15, 30.51], [3.8, 3.02, 30.72], [4.11, 1.46, 30.74], [4.4, 4.09, 31.72], [2.99, 6.62, 52.63], [4.27, 1.16, 52.64], [4.49, 5.65, 52.21], [2.78, 0.18, 52.23], [3.1, 8.2, 51.6], [4.14, 2.73, 51.61], [5.52, 4.39, 51.05], [1.68, 9.87, 51.05], [5.61, 0.35, 51.52], [1.66, 5.81, 51.49], [6.9, 2.93, 50.81], [0.33, 8.39, 50.83], [0.79, 0.36, 50.03], [6.46, 5.83, 50.03], [6.36, 1.41, 49.89], [0.89, 6.89, 49.89], [4.45, 8.87, 49.77], [2.76, 3.39, 49.78], [2.84, 9.78, 49.42], [4.37, 4.3, 49.41], [4.1, 7.34, 48.72], [3.12, 1.88, 48.72], [5.41, 5.75, 48.28], [1.84, 0.28, 48.28], [5.37, 9.87, 48.31], [1.82, 4.39, 48.34], [0.41, 1.88, 47.88], [6.82, 7.36, 47.89], [6.48, 4.44, 47.1], [0.72, 9.91, 47.1], [0.91, 3.4, 46.87], [6.3, 8.87, 46.87], [2.77, 6.83, 46.79], [4.48, 1.36, 46.79], [4.3, 5.79, 46.55], [2.96, 0.32, 46.55], [3.18, 8.39, 45.8], [4.05, 2.92, 45.81], [5.4, 4.5, 45.35], [1.8, 9.97, 45.35], [5.42, 0.34, 45.36], [1.83, 5.82, 45.34], [6.77, 2.92, 44.89], [0.45, 8.39, 44.89], [0.79, 0.32, 44.15], [6.47, 5.79, 44.14], [6.36, 1.36, 43.91], [0.89, 6.84, 43.9], [4.42, 8.88, 43.83], [2.79, 3.4, 43.83], [2.89, 9.91, 43.59], [4.31, 4.44, 43.59], [4.01, 7.31, 42.85], [3.22, 1.85, 42.84], [5.38, 5.73, 42.39], [1.87, 0.26, 42.39], [5.36, 9.89, 42.38], [1.84, 4.41, 42.4], [0.5, 1.84, 41.93], [6.73, 7.32, 41.94], [6.48, 4.44, 41.19], [0.72, 9.91, 41.19], [0.91, 3.4, 40.95], [6.3, 8.87, 40.95], [2.77, 6.83, 40.87], [4.48, 1.36, 40.87], [4.3, 5.79, 40.63], [2.96, 0.32, 40.63], [3.18, 8.39, 39.89], [4.05, 2.92, 39.89], [5.4, 4.5, 39.43], [1.8, 9.97, 39.43], [5.42, 0.34, 39.44], [1.83, 5.82, 39.42], [6.77, 2.92, 38.98], [0.45, 8.39, 38.98], [0.79, 0.32, 38.23], [6.47, 5.79, 38.23], [6.36, 1.36, 37.99], [0.89, 6.84, 37.99], [4.42, 8.88, 37.91], [2.79, 3.4, 37.91], [2.85, 9.85, 37.69], [4.36, 4.38, 37.67], [3.96, 7.32, 36.94], [3.29, 1.82, 36.99], [5.42, 5.69, 36.46], [1.86, 0.26, 36.51], [5.28, 9.83, 36.4], [1.89, 4.36, 36.45], [0.57, 1.89, 36.07], [6.67, 7.36, 36.09], [6.45, 4.36, 35.26], [0.73, 9.81, 35.37], [0.92, 3.39, 34.95], [6.27, 8.85, 34.99], [2.84, 6.89, 34.97], [4.48, 1.39, 35.09], [4.37, 5.85, 34.73], [2.98, 0.32, 34.85], [3.36, 8.44, 34.08], [3.87, 2.87, 34.19], [5.15, 4.32, 33.57], [1.96, 9.9, 33.79], [5.4, 0.22, 33.53], [2.08, 5.88, 33.31], [6.64, 2.7, 33.28], [0.72, 8.4, 33.05], [1.09, 0.31, 32.55], [6.42, 5.99, 32.41], [6.49, 1.11, 32.26], [0.95, 6.8, 32.1]], "relaxed_positions_A": [[2.87, 5.19, 7.84], [3.14, 7.92, 8.74], [3.39, 6.34, 8.77], [5.06, 6.26, 9.01], [5.39, 8.81, 9.37], [1.75, 3.68, 9.32], [0.52, 9.97, 9.61], [6.81, 4.49, 9.98], [2.73, 5.9, 10.29], [6.01, 5.82, 10.27], [0.78, 1.71, 10.5], [0.36, 0.18, 10.66], [6.7, 7.19, 10.77], [5.79, 0.22, 10.89], [1.84, 8.24, 10.96], [5.51, 2.8, 11.29], [5.0, 5.37, 11.53], [4.09, 9.21, 11.55], [3.35, 5.26, 11.68], [3.05, 3.68, 11.61], [4.75, 10.55, 12.13], [0.93, 10.63, 12.12], [4.06, 0.87, 12.69], [2.96, 6.24, 12.86], [1.94, 1.97, 13.04], [5.39, 7.4, 13.17], [5.78, 10.07, 13.35], [6.55, 2.96, 13.39], [0.34, 10.01, 13.56], [0.72, 8.47, 13.63], [6.49, 5.61, 14.42], [6.87, 4.06, 14.49], [0.76, 0.15, 14.69], [1.43, 4.02, 14.71], [1.82, 6.66, 14.92], [5.35, 1.15, 15.01], [4.26, 7.72, 15.3], [3.2, 2.25, 15.43], [6.24, 3.5, 15.93], [2.45, 3.55, 15.95], [4.22, 10.34, 16.36], [3.87, 8.79, 16.42], [3.14, 4.88, 16.49], [2.21, 8.69, 16.61], [5.37, 5.86, 16.89], [1.86, 0.39, 16.89], [1.43, 3.02, 17.17], [0.5, 6.83, 17.28], [6.87, 2.93, 17.36], [6.52, 1.38, 17.42], [1.19, 8.16, 17.82], [4.51, 8.21, 17.85], [0.44, 9.46, 18.35], [6.48, 4.0, 18.47], [5.39, 10.57, 18.76], [1.82, 5.06, 18.86], [2.21, 7.7, 19.07], [2.97, 0.62, 19.08], [3.87, 7.65, 19.29], [4.25, 6.1, 19.36], [2.92, 3.27, 20.12], [3.31, 1.72, 20.19], [4.21, 8.75, 20.39], [4.96, 1.67, 20.41], [5.35, 4.31, 20.61], [1.7, 9.75, 20.71], [0.69, 5.37, 21.0], [6.65, 10.85, 21.12], [2.67, 1.16, 21.62], [5.98, 1.21, 21.65], [0.65, 8.0, 22.06], [0.3, 6.44, 22.11], [6.67, 2.54, 22.19], [5.75, 6.35, 22.31], [1.8, 3.51, 22.59], [5.31, 8.99, 22.59], [4.96, 0.68, 22.86], [4.03, 4.49, 22.98], [3.3, 0.58, 23.06], [2.87, 9.97, 23.12], [4.73, 5.82, 23.52], [0.94, 5.87, 23.55], [3.97, 7.12, 24.05], [2.92, 1.66, 24.17], [1.82, 8.22, 24.46], [5.35, 2.71, 24.56], [5.74, 5.35, 24.76], [6.42, 9.22, 24.78], [0.3, 5.31, 24.98], [0.68, 3.76, 25.05], [6.46, 0.91, 25.84], [6.76, 10.31, 25.91], [0.62, 6.42, 26.08], [1.32, 10.26, 26.12], [1.79, 1.97, 26.32], [5.22, 7.4, 26.43], [4.25, 3.11, 26.66], [3.08, 8.47, 26.79], [6.15, 9.69, 27.33], [2.35, 9.77, 27.34], [4.1, 5.71, 27.82], [3.82, 4.13, 27.81], [3.14, 0.15, 27.88], [2.17, 3.99, 27.95], [5.36, 1.18, 28.42], [1.64, 6.59, 28.19], [1.37, 9.21, 28.58], [0.53, 2.13, 28.73], [6.8, 9.21, 28.8], [6.41, 7.67, 28.94], [1.16, 3.53, 29.21], [4.44, 3.54, 29.22], [0.31, 4.85, 29.45], [6.49, 10.36, 29.84], [5.38, 5.77, 30.17], [1.89, 0.46, 30.16], [2.14, 3.18, 30.49], [3.78, 3.04, 30.71], [4.08, 1.47, 30.72], [4.39, 4.11, 31.71], [2.99, 6.62, 52.63], [4.28, 1.16, 52.65], [4.5, 5.65, 52.22], [2.79, 0.18, 52.24], [3.11, 8.2, 51.61], [4.15, 2.73, 51.62], [5.53, 4.39, 51.06], [1.68, 9.87, 51.06], [5.61, 0.35, 51.53], [1.67, 5.81, 51.5], [6.91, 2.93, 50.82], [0.34, 8.39, 50.84], [0.8, 0.36, 50.04], [6.47, 5.83, 50.04], [6.37, 1.41, 49.9], [0.89, 6.89, 49.9], [4.45, 8.87, 49.78], [2.77, 3.39, 49.78], [2.84, 9.78, 49.42], [4.37, 4.3, 49.42], [4.11, 7.34, 48.73], [3.13, 1.88, 48.72], [5.42, 5.75, 48.29], [1.85, 0.27, 48.29], [5.38, 9.87, 48.32], [1.82, 4.39, 48.35], [0.41, 1.88, 47.89], [6.83, 7.36, 47.89], [6.49, 4.44, 47.11], [0.72, 9.91, 47.11], [0.91, 3.4, 46.88], [6.31, 8.87, 46.88], [2.78, 6.83, 46.79], [4.49, 1.36, 46.8], [4.31, 5.79, 46.56], [2.97, 0.32, 46.56], [3.19, 8.39, 45.81], [4.06, 2.92, 45.82], [5.4, 4.5, 45.36], [1.81, 9.97, 45.36], [5.43, 0.34, 45.36], [1.84, 5.82, 45.35], [6.78, 2.92, 44.9], [0.46, 8.39, 44.9], [0.79, 0.32, 44.16], [6.48, 5.79, 44.15], [6.37, 1.36, 43.92], [0.9, 6.84, 43.91], [4.43, 8.88, 43.84], [2.8, 3.4, 43.84], [2.89, 9.91, 43.6], [4.32, 4.44, 43.6], [4.02, 7.31, 42.86], [3.23, 1.85, 42.85], [5.39, 5.73, 42.4], [1.88, 0.26, 42.4], [5.37, 9.89, 42.39], [1.85, 4.41, 42.41], [0.5, 1.84, 41.94], [6.74, 7.32, 41.95], [6.49, 4.44, 41.2], [0.72, 9.91, 41.19], [0.91, 3.4, 40.96], [6.31, 8.87, 40.96], [2.78, 6.83, 40.88], [4.49, 1.36, 40.88], [4.31, 5.79, 40.64], [2.97, 0.32, 40.64], [3.19, 8.39, 39.9], [4.06, 2.92, 39.9], [5.4, 4.5, 39.44], [1.81, 9.97, 39.44], [5.43, 0.34, 39.45], [1.84, 5.82, 39.43], [6.78, 2.92, 38.98], [0.46, 8.39, 38.98], [0.79, 0.32, 38.24], [6.48, 5.79, 38.23], [6.37, 1.36, 38.0], [0.9, 6.84, 38.0], [4.43, 8.88, 37.92], [2.8, 3.4, 37.92], [2.86, 9.85, 37.68], [4.36, 4.37, 37.68], [3.97, 7.34, 36.93], [3.3, 1.84, 36.97], [5.42, 5.69, 36.46], [1.87, 0.26, 36.51], [5.29, 9.83, 36.39], [1.89, 4.37, 36.46], [0.58, 1.9, 36.06], [6.67, 7.37, 36.07], [6.46, 4.37, 35.27], [0.73, 9.8, 35.36], [0.94, 3.41, 34.98], [6.26, 8.86, 35.01], [2.85, 6.89, 34.97], [4.48, 1.39, 35.07], [4.37, 5.86, 34.72], [2.98, 0.32, 34.83], [3.33, 8.41, 34.05], [3.9, 2.87, 34.17], [5.18, 4.33, 33.56], [1.94, 9.9, 33.77], [5.41, 0.25, 33.49], [2.03, 5.88, 33.35], [6.66, 2.72, 33.27], [0.74, 8.41, 32.94], [1.08, 0.33, 32.53], [6.44, 5.99, 32.38], [6.5, 1.15, 32.25], [0.98, 6.79, 32.09]], "largest_force_eV_per_A": 0.074}, "notes_on_the_results": {"warnings": ["SrSiO₃'s bare levels, and so the dipole, are those of its partly filled plane, and may be far from a real surface's. So may the line-up, where the crystals hardly bond.", "MgTe₂O₅'s bare levels, and so the dipole, are those of its partly filled plane, and may be far from a real surface's. So may the line-up, where the crystals hardly bond."]}, "run_times": ["structure search with the learned potential PET-MAD and D3 (232 atoms): 915 s on 16 vCPUs (AMD EPYC).", "r²SCAN+rVV10 potentials and edges of a bulk crystal in our DFT code, 2 runs (30 to 32 atoms): 8 to 16 s each on 16 vCPUs (AMD EPYC).", "HSE06 band edges of a bulk crystal in our DFT code, 2 runs (30 to 32 atoms): 9 to 12 s each on 60 vCPUs (AMD EPYC).", "r²SCAN+rVV10 relaxation of a slab in our DFT code, 3 runs (112 to 232 atoms): 73 to 559 s each on 16 vCPUs (AMD EPYC, Intel Xeon).", "r²SCAN+rVV10 single point of a slab in our DFT code, 3 runs (112 to 232 atoms): 84 to 241 s each on 16 vCPUs (AMD EPYC, Intel Xeon)."]}